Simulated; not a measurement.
{"material": "Fd-3m C(100) on Fddd RuGa₂(010)", "family": "junctions of semiconductors and insulators", "design": {"substrate": "RuGa2", "film": "C", "fit": 1}, "method": "One abrupt interface between two stoichiometric slabs in vacuum, at 0 K, with the film strained to the substrate. Indices are on the axes of each space group's standard setting. Each crystal was relaxed beforehand in r²SCAN+rVV10 in VASP. The learned potential PET-MAD ranked its faces and endings, and with D3 chose the arrangement, and but for magnetic metals and some other magnets set the film's thinning and inner displacements and each slab's far face, which DFT holds as they are. r²SCAN+rVV10 in our DFT code (PAW, 480 eV, dipole correction) relaxed up to 6 Å on each side of the interface, and the same atoms of each slab alone, for up to three pairs of endings. The values are those of the pair with the highest work of separation less the cost of its two cuts, which is the potential's less what the bare slabs gain in DFT. Band edges are those of the unstrained bulk crystals in HSE06, plus any spin–orbit shift from r²SCAN in VASP, lined up by the atoms' potentials in each slab's middle, and followed to the interface along any field there.", "check_against_measurements": {"summary": "The valence offsets were compared with published measurements on 103 pairs, whatever face was measured, and the conduction offsets on 40, many of them derived from measured gaps. They were 0.91 and 0.93 eV off (root mean square). Half of the valence offsets were within 0.38 eV, but 19 missed by over 1 eV, and the worst by 3.9 eV. Sorted afterwards, those with a face that is said to be made neutral by a partly filled plane, or with a warning of a field, did no better than predicting no change, and those with a gap of over 6 eV were about 1.2 eV off. The work and the dipole are unchecked. About a fifth of the library was added after this comparison: most of its magnets, ordered alloys and semimetals, every crystal of over 24 atoms, and those with Pr, Nd or a noble gas.", "properties": {"valence offset": {"bar": "missed, with a mean error in a change of 0.92 eV, against a bar of 0.35 and 1.76 for predicting no change", "least_change_taken_as_resolved": "0.95 eV"}, "conduction offset": {"bar": "missed, with a mean error in a change of 0.70 eV, against a bar of 0.35 and 1.42 for predicting no change", "least_change_taken_as_resolved": "0.95 eV"}}}, "known_limit": "Our DFT code often warns that a k-mesh, which is shifted off Γ, lacks the crystal's symmetry. For 107 bulk crystals with that warning, the HSE06 gaps were within 0.1 eV of VASP's. Its effect on the slabs is untested.", "warnings": ["Nothing tests how far the two crystals would react in time, or whether this interface could be grown. Other faces, endings or oxygen contents can give very different values."], "caution": "Some of these results are doubtful; see the notes after them.", "substrate": {"formula": "RuGa2", "space_group": "Fddd", "lattice_lengths_A": [4.714, 8.158, 8.668], "face": "(010)", "cells_in_the_ending": 1, "outer_planes_before_relaxing": "Ga, Ru at 0.7 Å, Ga at 1.3 Å, Ga at 2.0 Å", "on_the_relaxed_bare_face": "each element's outermost atom lies at a depth of 0.0 Å for Ga and 0.7 Å for Ru", "hse06_gap_eV": 0.59, "r2scan_rvv10_gap_without_spin_orbit_coupling_eV": 0.28, "spin_orbit_coupling_included": true, "bare_ionisation_energy_eV": 4.7, "bare_electron_affinity_eV": 4.11}, "film": {"formula": "C", "space_group": "Fd-3m", "lattice_lengths_A": [3.559, 3.559, 3.559], "face": "(100)", "cells_in_the_ending": 1, "outer_planes_before_relaxing": "C, C at 0.9 Å, C at 1.8 Å, C at 2.7 Å", "note": "The lattice lengths are the unstrained crystal's, and the bare levels the strained film's.", "hse06_gap_eV": 5.3, "r2scan_rvv10_gap_without_spin_orbit_coupling_eV": 4.34, "spin_orbit_coupling_included": false, "bare_ionisation_energy_eV": 6.25, "bare_electron_affinity_eV": 0.94}, "fit": "10 cells of C(100) on 3 of RuGa₂(010), with [01-1] along [101], in 61.3 Å² and 279 atoms; the film is strained by +1.0% and −4.2% in the plane and +0.6% along its normal", "values": {"valence_offset_eV": -0.75, "conduction_offset_eV": 3.97, "work_of_separation_J_per_m2": 3.15, "shortest_distance_across_A": 2.01, "interface_dipole_eV": 0.8, "alignment": "straddling (type I), with the lower conduction edge in RuGa₂ and the higher valence edge in RuGa₂"}, "standard_errors": {}, "definitions": {"valence_offset_eV": "The film's valence edge less the substrate's.", "conduction_offset_eV": "The film's conduction edge less the substrate's.", "work_of_separation_J_per_m2": "The energy to part the interface into two relaxed slabs, with the film still strained.", "shortest_distance_across_A": "The shortest distance between an atom of the substrate and one of the film.", "interface_dipole_eV": "How far joining raises the film's levels against the substrate's, from where a common vacuum level puts them."}, "search": ["the learned potential PET-MAD, with D3's dispersion, relaxed 32 placings, and has a work of separation of 3.41 J/m² for this one", "RuGa₂ ends, before relaxing and in one cell of its face, in Ga, Ru at 0.7 Å, Ga at 1.3 Å, Ga at 2.0 Å", "C ends, before relaxing and in one cell of its face, in C, C at 0.9 Å, C at 1.8 Å, C at 2.7 Å", "the far face of C, away from the interface, is capped with hydrogen, which the count of atoms includes"], "other_endings": [], "bonding": "shortest distance across 2.01 Å (C–Ga, the film's atom first); contacts within 1.17 times their covalent radii and 0.7 Å of both atoms' shortest: C–Ga 9.8 per nm² at 2.01–2.09 Å, C–Ru 6.5 per nm² at 2.14–2.46 Å", "structure": {"cell_A": [[-2.357, 4.334, 0.0], [-11.785, -4.334, 0.0], [0.0, 0.0, 50.4]], "symbols": "Ga Ru Ga Ga Ru Ga Ga Ru Ga Ga Ru Ga Ga Ru Ga Ga Ru Ga Ga Ru Ga Ga Ru Ga Ga Ru Ga Ga Ru Ga Ga Ru Ga Ga Ru Ga Ga Ru Ga Ga Ru Ga Ga Ru Ga Ga Ru Ga Ga Ru Ga Ga Ru Ga Ga Ru Ga Ga Ru Ga Ga Ru Ga Ga Ru Ga Ga Ru Ga Ga Ru Ga Ga Ru Ga Ga Ru Ga Ga Ru Ga Ga Ru Ga Ga Ru Ga Ga Ru Ga Ga Ru Ga Ga Ru Ga Ga Ru Ga C C C C C C C C C C C C C C C C H H C C C C C C C C C C C C C C C C H H C C C C C C C C C C C C C C C C H H C C C C C C C C C C C C C C C C H H C C C C C C C C C C C C C C C C H H C C C C C C C C C C C C C C C C H H C C C C C C C C C C C C C C C C H H C C C C C C C C C C C C C C C C H H C C C C C C C C C C C C C C C C H H C C C C C C C C C C C C C C C C H H", "substrate_atoms": 99, "positions_from_the_learned_potential_A": [[-9.41, -0.02, 6.66], [-8.24, 2.16, 7.4], [-7.05, -0.0, 7.84], [-5.89, 2.17, 8.5], [-9.43, -0.0, 9.36], [-8.25, 2.16, 9.92], [-7.07, -0.0, 10.66], [-5.89, 2.17, 11.35], [-9.43, -0.0, 11.97], [-8.25, 2.17, 12.69], [-7.07, 0.0, 13.35], [-5.89, 2.17, 14.01], [-9.43, -0.0, 14.73], [-8.25, 2.17, 15.39], [-7.07, 0.0, 16.05], [-5.89, 2.17, 16.77], [-9.43, -0.0, 17.43], [-8.25, 2.17, 18.08], [-7.07, 0.0, 18.8], [-5.89, 2.17, 19.46], [-9.43, -0.0, 20.12], [-8.25, 2.17, 20.84], [-7.07, 0.0, 21.5], [-5.89, 2.17, 22.16], [-9.43, -0.0, 22.88], [-5.89, -2.17, 23.52], [-7.1, -0.02, 24.18], [-5.94, 2.15, 24.89], [-9.42, 0.0, 25.56], [-8.22, 2.16, 26.46], [-7.0, 0.01, 27.0], [-5.78, 2.24, 27.51], [-9.43, 0.01, 28.17], [-4.69, -0.02, 6.66], [-3.53, 2.16, 7.4], [-2.34, -0.0, 7.84], [-12.96, -2.17, 8.5], [-4.71, -0.0, 9.36], [-3.53, 2.16, 9.92], [-2.36, -0.0, 10.66], [-12.96, -2.17, 11.35], [-4.71, -0.0, 11.97], [-3.54, 2.17, 12.69], [-2.36, -0.0, 13.35], [-1.18, 2.17, 14.01], [-4.71, -0.0, 14.73], [-3.54, 2.17, 15.39], [-2.36, -0.0, 16.05], [-1.18, 2.17, 16.77], [-4.71, -0.0, 17.43], [-3.54, 2.17, 18.08], [-2.36, -0.0, 18.8], [-1.18, 2.17, 19.46], [-4.71, -0.0, 20.12], [-3.54, 2.17, 20.84], [-2.36, -0.0, 21.5], [-1.18, 2.17, 22.16], [-4.71, -0.0, 22.88], [-3.53, 2.17, 23.5], [-2.36, -0.0, 24.09], [-12.92, -2.16, 24.89], [-4.72, 0.0, 25.5], [-3.54, 2.17, 26.21], [-2.36, 0.01, 26.7], [-1.28, 2.1, 27.52], [-4.41, 0.27, 28.08], [-14.12, -0.02, 6.66], [-10.6, -2.18, 7.4], [-11.77, -0.0, 7.84], [-8.24, -2.17, 8.5], [-14.14, -0.0, 9.36], [-10.6, -2.17, 9.92], [-11.78, -0.0, 10.66], [-8.25, -2.17, 11.35], [-14.14, -0.0, 11.97], [-10.61, -2.17, 12.69], [-11.79, 0.0, 13.35], [-8.25, -2.17, 14.01], [0.0, 0.0, 14.73], [-10.61, -2.17, 15.39], [-11.79, 0.0, 16.05], [-8.25, -2.17, 16.77], [0.0, 0.0, 17.43], [-10.61, -2.17, 18.08], [-11.79, 0.0, 18.8], [-8.25, -2.17, 19.46], [0.0, 0.0, 20.12], [-10.61, -2.17, 20.84], [-11.79, 0.0, 21.5], [-8.25, -2.17, 22.16], [0.0, 0.0, 22.88], [-10.6, -2.17, 23.53], [-11.76, 0.02, 24.18], [-8.25, -2.17, 25.0], [-14.13, 0.0, 25.5], [-10.63, -2.15, 26.46], [-11.86, 0.0, 26.99], [-8.25, -2.16, 27.62], [-2.66, 4.07, 28.08], [-1.76, 1.82, 42.73], [-1.3, 0.66, 41.89], [-2.36, 0.01, 40.99], [-2.95, 1.09, 40.1], [-1.88, 1.74, 39.21], [-1.3, 0.66, 38.32], [-2.36, 0.01, 37.42], [-2.94, 1.1, 36.53], [-1.88, 1.75, 35.63], [-1.3, 0.66, 34.74], [-2.36, 0.01, 33.84], [-2.94, 1.1, 32.91], [-1.89, 1.76, 31.98], [-1.27, 0.7, 31.06], [-2.35, 0.0, 30.07], [-2.9, 1.11, 29.19], [-12.63, -2.12, 43.01], [-2.15, 1.68, 43.74], [-2.94, 3.98, 42.73], [-2.47, 2.82, 41.89], [-3.54, 2.18, 40.99], [-4.12, 3.26, 40.1], [-3.06, 3.91, 39.21], [-2.47, 2.83, 38.32], [-3.53, 2.18, 37.42], [-4.12, 3.26, 36.53], [-3.06, 3.91, 35.63], [-2.47, 2.83, 34.74], [-3.53, 2.18, 33.84], [-4.12, 3.26, 32.91], [-3.06, 3.94, 31.99], [-2.46, 2.87, 31.06], [-3.53, 2.17, 30.06], [-4.16, 3.23, 29.2], [-13.81, 0.04, 43.01], [-3.33, 3.85, 43.74], [-5.06, 2.68, 42.73], [-4.6, 1.52, 41.89], [-5.66, 0.88, 40.99], [-6.25, 1.96, 40.1], [-5.18, 2.61, 39.21], [-4.6, 1.53, 38.32], [-5.66, 0.88, 37.42], [-6.24, 1.96, 36.53], [-5.18, 2.61, 35.63], [-4.6, 1.53, 34.74], [-5.66, 0.88, 33.84], [-6.24, 1.96, 32.95], [-5.18, 2.6, 31.98], [-4.62, 1.49, 31.06], [-5.77, 0.78, 30.27], [-6.66, 1.67, 29.42], [-4.14, 3.08, 43.01], [-5.45, 2.55, 43.74], [-3.88, 0.52, 42.73], [-3.42, -0.64, 41.89], [-4.48, -1.29, 40.99], [-5.07, -0.21, 40.1], [-4.01, 0.44, 39.21], [-3.42, -0.64, 38.32], [-4.48, -1.29, 37.42], [-5.07, -0.21, 36.53], [-4.01, 0.44, 35.63], [-3.42, -0.64, 34.74], [-4.48, -1.29, 33.84], [-5.06, -0.2, 32.96], [-4.01, 0.43, 31.99], [-3.44, -0.67, 31.06], [-4.59, -1.4, 30.27], [-5.52, -0.51, 29.5], [-2.97, 0.91, 43.01], [-4.28, 0.38, 43.74], [-7.18, 1.38, 42.73], [-6.72, 0.22, 41.89], [-7.78, -0.42, 40.99], [-8.37, 0.66, 40.1], [-7.31, 1.31, 39.21], [-6.72, 0.23, 38.32], [-7.78, -0.42, 37.42], [-8.37, 0.66, 36.53], [-7.31, 1.31, 35.63], [-6.72, 0.23, 34.74], [-7.78, -0.42, 33.84], [-8.37, 0.66, 32.97], [-7.31, 1.31, 32.12], [-6.73, 0.21, 31.29], [-7.74, -0.39, 30.31], [-8.08, 0.85, 29.52], [-6.27, 1.78, 43.01], [-7.58, 1.25, 43.74], [-6.0, -0.78, 42.73], [-5.54, -1.94, 41.89], [-8.96, 1.74, 40.99], [-7.19, -1.51, 40.1], [-6.13, -0.86, 39.21], [-5.54, -1.94, 38.32], [-8.96, 1.75, 37.42], [-7.19, -1.51, 36.53], [-6.13, -0.86, 35.63], [-5.54, -1.94, 34.74], [-8.96, 1.75, 33.84], [-7.2, -1.51, 32.97], [-6.13, -0.86, 32.13], [-5.55, -1.95, 31.28], [-8.92, 1.79, 30.31], [-6.92, -1.33, 29.45], [-5.09, -0.39, 43.01], [-6.4, -0.92, 43.74], [-9.3, 0.08, 42.73], [-8.84, -1.08, 41.89], [-9.9, -1.72, 40.99], [-10.49, -0.64, 40.1], [-9.43, 0.01, 39.21], [-8.84, -1.07, 38.32], [-9.9, -1.72, 37.42], [-10.49, -0.64, 36.53], [-9.43, 0.01, 35.63], [-8.84, -1.07, 34.74], [-9.9, -1.72, 33.84], [-10.48, -0.63, 32.97], [-9.42, 0.01, 32.05], [-8.83, -1.07, 31.13], [-9.93, -1.76, 30.31], [-10.78, -0.82, 29.52], [-8.39, 0.48, 43.01], [-9.7, -0.05, 43.74], [-8.12, -2.09, 42.73], [-10.02, 1.09, 41.89], [-11.08, 0.44, 40.99], [-9.31, -2.81, 40.1], [-8.25, -2.16, 39.21], [-10.02, 1.1, 38.32], [-11.08, 0.44, 37.42], [-9.31, -2.81, 36.53], [-8.25, -2.16, 35.63], [-10.02, 1.1, 34.74], [-11.08, 0.44, 33.84], [-9.3, -2.8, 32.96], [-8.24, -2.15, 32.04], [-10.02, 1.09, 31.13], [-11.12, 0.41, 30.32], [-9.58, -2.99, 29.45], [-7.21, -1.69, 43.01], [-8.52, -2.22, 43.74], [-11.42, -1.22, 42.73], [-10.96, -2.38, 41.89], [-12.02, -3.02, 40.99], [-12.61, -1.94, 40.1], [-11.55, -1.29, 39.21], [-10.96, -2.37, 38.32], [-12.02, -3.02, 37.42], [-12.61, -1.94, 36.53], [-11.55, -1.29, 35.63], [-10.96, -2.37, 34.74], [-12.02, -3.02, 33.84], [-12.62, -1.94, 32.95], [-11.54, -1.28, 32.13], [-10.94, -2.35, 31.28], [-11.91, -2.91, 30.27], [-12.19, -1.65, 29.42], [-10.51, -0.82, 43.01], [-11.82, -1.35, 43.74], [-10.25, -3.39, 42.73], [-12.14, -0.21, 41.89], [-13.2, -0.86, 40.99], [-11.43, -4.11, 40.1], [-10.37, -3.46, 39.21], [-12.14, -0.21, 38.32], [-13.2, -0.86, 37.42], [-11.43, -4.11, 36.53], [-10.37, -3.46, 35.63], [-12.14, -0.21, 34.74], [-13.2, -0.86, 33.84], [-11.44, -4.1, 32.96], [-10.36, -3.45, 32.12], [-12.12, -0.19, 31.28], [-13.08, -0.75, 30.27], [-10.98, -3.8, 29.5], [-9.33, -2.99, 43.01], [-10.64, -3.52, 43.74]], "relaxed_positions_A": [[-9.41, -0.02, 6.66], [-8.24, 2.16, 7.4], [-7.05, -0.0, 7.84], [-5.89, 2.17, 8.5], [-9.43, -0.0, 9.36], [-8.25, 2.16, 9.92], [-7.07, -0.0, 10.66], [-5.89, 2.17, 11.35], [-9.43, 0.0, 11.97], [-8.25, 2.17, 12.69], [-7.07, 0.0, 13.35], [-5.89, 2.17, 14.01], [-9.43, 0.0, 14.73], [-8.25, 2.17, 15.39], [-7.07, 0.0, 16.05], [-5.89, 2.17, 16.77], [-9.43, 0.0, 17.43], [-8.25, 2.17, 18.08], [-7.07, 0.0, 18.8], [-5.89, 2.17, 19.46], [-9.43, 0.0, 20.12], [-8.25, 2.17, 20.84], [-7.07, 0.0, 21.5], [-5.89, 2.17, 22.16], [-9.43, 0.0, 22.88], [-5.89, -2.16, 23.56], [-7.09, -0.02, 24.21], [-5.95, 2.16, 24.9], [-9.43, 0.0, 25.57], [-8.28, 2.17, 26.39], [-7.04, 0.01, 27.05], [-5.96, 2.33, 27.59], [-9.43, 0.0, 28.22], [-4.69, -0.02, 6.66], [-3.53, 2.16, 7.4], [-2.34, -0.0, 7.84], [-12.96, -2.17, 8.5], [-4.71, -0.0, 9.36], [-3.53, 2.16, 9.92], [-2.36, -0.0, 10.66], [-12.96, -2.17, 11.35], [-4.71, 0.0, 11.97], [-3.54, 2.17, 12.69], [-2.36, 0.0, 13.35], [-1.18, 2.17, 14.01], [-4.71, 0.0, 14.73], [-3.54, 2.17, 15.39], [-2.36, 0.0, 16.05], [-1.18, 2.17, 16.77], [-4.71, 0.0, 17.43], [-3.54, 2.17, 18.08], [-2.36, 0.0, 18.8], [-1.18, 2.17, 19.46], [-4.71, 0.0, 20.12], [-3.54, 2.17, 20.84], [-2.36, 0.0, 21.5], [-1.18, 2.17, 22.16], [-4.71, 0.0, 22.88], [-3.54, 2.17, 23.53], [-2.36, 0.0, 24.13], [-12.9, -2.16, 24.9], [-4.69, 0.02, 25.58], [-3.54, 2.17, 26.16], [-2.36, 0.0, 26.78], [-1.11, 2.01, 27.59], [-4.44, 0.47, 28.15], [-14.12, -0.02, 6.66], [-10.6, -2.18, 7.4], [-11.77, -0.0, 7.84], [-8.24, -2.17, 8.5], [-14.14, -0.0, 9.36], [-10.6, -2.17, 9.92], [-11.78, -0.0, 10.66], [-8.25, -2.17, 11.35], [-14.14, 0.0, 11.97], [-10.61, -2.17, 12.69], [-11.79, 0.0, 13.35], [-8.25, -2.17, 14.01], [0.0, 0.0, 14.73], [-10.61, -2.17, 15.39], [-11.79, 0.0, 16.05], [-8.25, -2.17, 16.77], [0.0, 0.0, 17.43], [-10.61, -2.17, 18.08], [-11.79, 0.0, 18.8], [-8.25, -2.17, 19.46], [0.0, 0.0, 20.12], [-10.61, -2.17, 20.84], [-11.79, 0.0, 21.5], [-8.25, -2.17, 22.16], [0.0, 0.0, 22.88], [-10.61, -2.17, 23.56], [-11.76, 0.02, 24.21], [-8.25, -2.17, 24.98], [-14.17, -0.01, 25.58], [-10.57, -2.16, 26.39], [-11.81, -0.01, 27.04], [-8.25, -2.16, 27.63], [-2.63, 3.87, 28.14], [-1.76, 1.81, 42.8], [-1.3, 0.65, 41.96], [-2.36, 0.0, 41.06], [-2.95, 1.09, 40.17], [-1.89, 1.74, 39.27], [-1.3, 0.65, 38.38], [-2.36, 0.0, 37.49], [-2.95, 1.09, 36.59], [-1.89, 1.74, 35.7], [-1.3, 0.65, 34.8], [-2.36, 0.0, 33.91], [-2.95, 1.09, 32.98], [-1.89, 1.75, 32.06], [-1.27, 0.69, 31.15], [-2.35, 0.01, 30.17], [-2.93, 1.1, 29.33], [-12.63, -2.13, 43.08], [-2.16, 1.67, 43.81], [-2.94, 3.97, 42.8], [-2.48, 2.82, 41.96], [-3.54, 2.17, 41.06], [-4.13, 3.25, 40.17], [-3.06, 3.9, 39.27], [-2.48, 2.82, 38.38], [-3.54, 2.17, 37.49], [-4.13, 3.25, 36.59], [-3.06, 3.9, 35.7], [-2.48, 2.82, 34.8], [-3.54, 2.17, 33.91], [-4.13, 3.25, 32.98], [-3.06, 3.92, 32.07], [-2.46, 2.87, 31.15], [-3.53, 2.18, 30.19], [-4.14, 3.24, 29.33], [-13.81, 0.04, 43.08], [-3.33, 3.84, 43.81], [-5.06, 2.67, 42.8], [-4.6, 1.51, 41.96], [-5.66, 0.87, 41.06], [-6.25, 1.95, 40.17], [-5.19, 2.6, 39.27], [-4.6, 1.52, 38.38], [-5.66, 0.87, 37.49], [-6.25, 1.95, 36.59], [-5.19, 2.6, 35.7], [-4.6, 1.52, 34.8], [-5.66, 0.87, 33.91], [-6.24, 1.95, 33.02], [-5.18, 2.58, 32.06], [-4.6, 1.48, 31.14], [-5.74, 0.76, 30.34], [-6.62, 1.65, 29.51], [-4.15, 3.07, 43.08], [-5.46, 2.54, 43.81], [-3.88, 0.51, 42.8], [-3.42, -0.65, 41.96], [-4.48, -1.3, 41.06], [-5.07, -0.21, 40.17], [-4.01, 0.44, 39.27], [-3.42, -0.65, 38.38], [-4.48, -1.3, 37.49], [-5.07, -0.21, 36.59], [-4.01, 0.44, 35.7], [-3.42, -0.65, 34.8], [-4.48, -1.3, 33.91], [-5.06, -0.22, 33.02], [-4.01, 0.42, 32.07], [-3.43, -0.68, 31.14], [-4.56, -1.42, 30.35], [-5.47, -0.54, 29.54], [-2.97, 0.9, 43.08], [-4.28, 0.37, 43.81], [-7.18, 1.37, 42.8], [-6.72, 0.21, 41.96], [-7.78, -0.43, 41.06], [-8.37, 0.65, 40.17], [-7.31, 1.3, 39.27], [-6.72, 0.22, 38.38], [-7.78, -0.43, 37.49], [-8.37, 0.65, 36.59], [-7.31, 1.3, 35.7], [-6.72, 0.22, 34.8], [-7.78, -0.43, 33.91], [-8.38, 0.64, 33.03], [-7.31, 1.29, 32.19], [-6.72, 0.19, 31.34], [-7.73, -0.4, 30.36], [-8.05, 0.84, 29.55], [-6.27, 1.77, 43.08], [-7.58, 1.24, 43.81], [-6.0, -0.79, 42.8], [-5.54, -1.95, 41.96], [-8.96, 1.74, 41.06], [-7.19, -1.51, 40.17], [-6.13, -0.86, 39.27], [-5.54, -1.95, 38.38], [-8.96, 1.74, 37.49], [-7.19, -1.51, 36.59], [-6.13, -0.86, 35.7], [-5.54, -1.95, 34.8], [-8.96, 1.74, 33.91], [-7.2, -1.53, 33.03], [-6.13, -0.88, 32.19], [-5.55, -1.98, 31.34], [-8.91, 1.77, 30.35], [-6.89, -1.33, 29.5], [-5.09, -0.4, 43.08], [-6.4, -0.93, 43.81], [-9.3, 0.07, 42.8], [-8.84, -1.09, 41.96], [-9.9, -1.73, 41.06], [-10.49, -0.65, 40.17], [-9.43, 0.0, 39.27], [-8.84, -1.08, 38.38], [-9.9, -1.73, 37.49], [-10.49, -0.65, 36.59], [-9.43, 0.0, 35.7], [-8.84, -1.08, 34.8], [-9.9, -1.73, 33.91], [-10.48, -0.64, 33.03], [-9.43, 0.0, 32.09], [-8.84, -1.08, 31.17], [-9.95, -1.76, 30.35], [-10.8, -0.83, 29.55], [-8.39, 0.47, 43.08], [-9.7, -0.06, 43.81], [-8.13, -2.09, 42.8], [-10.02, 1.08, 41.96], [-11.08, 0.44, 41.06], [-9.31, -2.81, 40.17], [-8.25, -2.16, 39.27], [-10.02, 1.09, 38.38], [-11.08, 0.44, 37.49], [-9.31, -2.81, 36.59], [-8.25, -2.16, 35.7], [-10.02, 1.09, 34.8], [-11.08, 0.44, 33.91], [-9.3, -2.8, 33.03], [-8.25, -2.16, 32.09], [-10.02, 1.09, 31.17], [-11.13, 0.41, 30.35], [-9.61, -2.99, 29.5], [-7.21, -1.7, 43.08], [-8.52, -2.23, 43.81], [-11.43, -1.23, 42.8], [-10.96, -2.39, 41.96], [-12.02, -3.03, 41.06], [-12.61, -1.95, 40.17], [-11.55, -1.3, 39.27], [-10.96, -2.38, 38.38], [-12.02, -3.03, 37.49], [-12.61, -1.95, 36.59], [-11.55, -1.3, 35.7], [-10.96, -2.38, 34.8], [-12.02, -3.03, 33.91], [-12.62, -1.94, 33.02], [-11.55, -1.28, 32.18], [-10.95, -2.35, 31.34], [-11.94, -2.91, 30.34], [-12.24, -1.65, 29.51], [-10.51, -0.83, 43.08], [-11.82, -1.36, 43.81], [-10.25, -3.39, 42.8], [-12.14, -0.22, 41.96], [-13.2, -0.86, 41.06], [-11.43, -4.11, 40.17], [-10.37, -3.46, 39.27], [-12.14, -0.21, 38.38], [-13.2, -0.86, 37.49], [-11.43, -4.11, 36.59], [-10.37, -3.46, 35.7], [-12.14, -0.21, 34.8], [-13.2, -0.86, 33.91], [-11.44, -4.11, 33.03], [-10.38, -3.45, 32.18], [-12.13, -0.18, 31.34], [-13.12, -0.75, 30.34], [-11.03, -3.79, 29.54], [-9.33, -3.0, 43.08], [-10.64, -3.53, 43.81]], "largest_force_eV_per_A": 0.192}, "notes_on_the_results": {"warnings": ["The slab of RuGa₂ carries a field, by which its levels are put 0.22 eV lower at the interface than in its middle. The values are less sure for that.", "Alone, the slab of RuGa₂ has states deep in its gap, as a face that isn't fully reconstructed does. Its bare levels, the dipole and the work may therefore be far from a real surface's, and so may the line-up where the crystals hardly bond.", "The slab of C carries a field, by which its levels are put 0.12 eV higher at the interface than in its middle. The values are less sure for that.", "Alone, the slab of C has states deep in its gap, as a face that isn't fully reconstructed does. Its bare levels, the dipole and the work may therefore be far from a real surface's, and so may the line-up where the crystals hardly bond.", "The joined cell has next to no gap in r²SCAN, so the offsets depend on how the states there are filled."]}, "run_times": ["structure search with the learned potential PET-MAD and D3 (279 atoms): 1,158 s on 16 vCPUs (Intel Xeon).", "r²SCAN+rVV10 potentials and edges of a bulk crystal in our DFT code, 2 runs (2 to 6 atoms): 5 to 7 s each on 16 vCPUs (AMD EPYC).", "HSE06 band edges of a bulk crystal in our DFT code, 2 runs (2 to 6 atoms): 4 to 21 s each on 16 vCPUs (AMD EPYC).", "r²SCAN+rVV10 relaxation of a slab in our DFT code, 4 runs (99 to 279 atoms): 360 to 3,714 s each on 16 vCPUs (Intel Xeon).", "r²SCAN+rVV10 single point of a slab in our DFT code, 3 runs (99 to 279 atoms): 39 to 538 s each on 16 vCPUs (Intel Xeon)."]}